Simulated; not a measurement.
{"series": "Adsorption of XeF2 on bixbyite In₂O₃(111)", "what_changes": "how the surface is ended", "about": "These values are gathered from the members' own records, and the series may have further members that aren't given here. A pair of members is compared in the methods that have both. The methods disagree on it if two put it in opposite orders, each by more than any stated margin, and it's otherwise too close to tell if one is within that margin. Signs are counted likewise. A percentage is null where the mean size is within the margin. Agreement between methods doesn't show that they're right.", "quantities": [{"quantity": "adsorption energy, in eV", "methods_and_checks": ["Plane-wave PAW DFT, with one adsorbate in a periodic slab's cell. A learned potential proposed the poses, r²SCAN+rVV10 relaxed the best, and the other functionals took its lowest structure, which they relaxed again on metals and left as it was elsewhere, so another form may be lower in them. Each value is for the lowest structure found in which the adsorbate stays whole, counted from the clean slab and the free adsorbate, and is negative for binding. A member that reacted in every start, or in effect in its lowest structure, is missing. Reactions weren't searched for and no barrier was calculated, so a member with no remark on a lower product may be only metastable too. Members can also differ in their cell, as each one's coverage shows, and unlike surfaces in their slab's thickness and in how fully they're ended."], "members": [{"member": "bare bixbyite In₂O₃(111)", "note": "0.6 per nm²; F bonded to the surface's In at 2.37 Å; the search also met a lower product of a reaction, at -2.16 eV in r²SCAN+rVV10; its class is unchecked against measurements", "r²SCAN+rVV10": -0.89, "rev-vdW-DF2": -0.73, "RPBE-D3": -0.66, "HSE06-D3": -0.82, "ωB97M-V": -0.9}, {"member": "fluorinated bixbyite In₂O₃(111), with 3.4 bridging F per nm²", "note": "0.6 per nm²; F bonded to the surface's In at 2.27 Å; the search also met a lower product of a reaction, at -1.14 eV in r²SCAN+rVV10; its class is unchecked against measurements", "r²SCAN+rVV10": -0.87, "rev-vdW-DF2": -0.69, "RPBE-D3": -0.58, "HSE06-D3": -0.82, "ωB97M-V": -0.89}, {"member": "hydroxylated bixbyite In₂O₃(111), with 3.4 bridging OH per nm²", "note": "0.6 per nm²; F partly bonded to the surface's In at 2.42 Å; the search also met a lower product of a reaction, at -1.95 eV in r²SCAN+rVV10; its class is unchecked against measurements", "r²SCAN+rVV10": -0.74, "rev-vdW-DF2": -0.56, "RPBE-D3": -0.49, "HSE06-D3": -0.67, "ωB97M-V": -0.73}], "agreement": {"margin": 0.05, "all methods": {"on_each_member's_sign": {"agree": 3, "disagree": 0}, "on_each_pair's_order": {"agree": 2, "disagree": 0, "too_close_to_tell": 1}}, "rev-vdW-DF2 against r²SCAN+rVV10": {"on_each_member's_sign": {"agree": 3, "disagree": 0}, "on_each_pair's_order": {"agree": 2, "disagree": 0, "too_close_to_tell": 1}, "mean_difference": 0.173, "mean_absolute_difference_as_percent_of_the_mean_size": 20.8, "mean_absolute_difference_in_changes_between_members_as_percent_of_their_mean_size": 13.3}, "RPBE-D3 against r²SCAN+rVV10": {"on_each_member's_sign": {"agree": 3, "disagree": 0}, "on_each_pair's_order": {"agree": 2, "disagree": 0, "too_close_to_tell": 1}, "mean_difference": 0.257, "mean_absolute_difference_as_percent_of_the_mean_size": 30.8, "mean_absolute_difference_in_changes_between_members_as_percent_of_their_mean_size": 40.0}, "HSE06-D3 against r²SCAN+rVV10": {"on_each_member's_sign": {"agree": 3, "disagree": 0}, "on_each_pair's_order": {"agree": 2, "disagree": 0, "too_close_to_tell": 1}, "mean_difference": 0.0633, "mean_absolute_difference_as_percent_of_the_mean_size": 7.6, "mean_absolute_difference_in_changes_between_members_as_percent_of_their_mean_size": 13.3}, "ωB97M-V against r²SCAN+rVV10": {"on_each_member's_sign": {"agree": 3, "disagree": 0}, "on_each_pair's_order": {"agree": 2, "disagree": 0, "too_close_to_tell": 1}, "mean_difference": -0.00667, "mean_absolute_difference_as_percent_of_the_mean_size": 1.6, "mean_absolute_difference_in_changes_between_members_as_percent_of_their_mean_size": 20.0}}}]}